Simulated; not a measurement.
{"formula": "Ti(TeO3)2", "space_group": "P2_1/c", "property": "phonon spectrum", "method": {"name": "harmonic phonons by finite displacements in r²SCAN", "program": "The DFT code for the forces and phonopy 4.13 for the interpolation, with our own scripts for the force constants and sums", "known_error": "In our tests of r²SCAN on insulators without moments, the highest optical frequency at Γ, without any longitudinal shift, was typically 1.3% from the measured one (91 crystals) and the entropy at 298 K 1.2% (62), with nine in ten within about 6 and 4%, but one soft polar mode was 30% too low."}, "notes": ["The force constants are from frozen waves at 8 distinct wavevectors, on a superlattice that is at least 9 Å across.", "The LO–TO splitting is from Born charges and ε∞ found by perturbation theory with r²SCAN.", "The optical frequencies at Γ are without the shift of the longitudinal modes.", "The sums over the modes are given whether or not the crystal survives to each temperature, and leave out anharmonicity and thermal expansion.", "An instability between the calculated wavevectors could be missed, as could a weak one to a uniform strain.", "The Debye temperature is that of a Debye spectrum with the same mean frequency, and can lie far from the usual one, which rests on the sound waves.", "The dispersion's lines are in the reciprocal axes of the conventional cell, and run from Γ up to the wave that doubles the primitive cell. A point with * is interpolated, which is least sure for the lowest branches, and can make a real mode imaginary. At ζ = 0 the longitudinal modes have their shift for that direction. On a superlattice under 10 Å across, a low mode with * can be off by half or more, as one was in our test of HfVGe. Here the interpolation may well make the lowest modes too soft.", "Wavevectors q are in the reciprocal axes of the conventional cell.", "The values leave out spin–orbit coupling.", "The remaining notes are on the crystal's structure and ground state.", "The gap in r²SCAN is typically 20 to 30% too narrow, by our tests."], "caution": "Some of these results are doubtful; see the notes after them.", "structure": {"cell": {"a": 4.881, "b": 8.436, "c": 7.145, "beta": 110.02}, "sites": [["Ti", "2a", 0, 0, 0], ["Te", "4e", 0.3968, 0.1494, 0.6847], ["O", "4e", 0.1108, 0.0664, 0.7749], ["O", "4e", 0.2857, 0.137, 0.1858], ["O", "4e", 0.2987, 0.6687, 0.5702]], "relaxed_in": "r²SCAN", "starting_structure": "a guess, made by putting other elements into another crystal's structure, and relaxing or resizing it with learned potentials"}, "values": {"has_imaginary_modes": false, "highest_frequency_cm-1": 886, "optical_frequencies_at_gamma_cm-1": [34, 44, 67, 77, 85, 95, 104, 124, 135, 140, 148, 170, 191, 201, 206, 218, 244, 248, 254, 259, 263, 267, 275, 276, 308, 312, 321, 335, 345, 364, 367, 381, 383, 399, 404, 456, 473, 482, 489, 613, 638, 649, 654, 658, 673, 683, 791, 798, 801, 857, 861], "highest_longitudinal_frequency_at_gamma_cm-1": 881, "frequencies_at_zone_boundary_cm-1": {"q = (0, 1/2, 1/2)": [35, 35, 50, 50, 65, 65, 77, 77, 101, 101, 132, 132, 155, 155, 177, 177, 192, 192, 232, 232, 242, 242, 264, 264, 270, 270, 296, 296, 314, 314, 356, 356, 362, 362, 387, 387, 391, 391, 466, 466, 508, 508, 625, 625, 656, 656, 673, 673, 766, 766, 820, 820, 860, 860], "q = (0, 1/2, 0)": [35, 35, 54, 54, 66, 66, 75, 75, 103, 103, 130, 130, 134, 134, 187, 187, 193, 193, 240, 240, 256, 256, 263, 263, 274, 274, 296, 296, 316, 316, 344, 344, 372, 372, 393, 393, 401, 401, 473, 473, 498, 498, 640, 640, 659, 659, 676, 676, 789, 789, 810, 810, 859, 859], "q = (1/2, 0, 0)": [36, 44, 45, 58, 86, 91, 96, 97, 105, 108, 118, 124, 132, 158, 160, 164, 180, 207, 211, 231, 235, 243, 249, 270, 277, 296, 307, 308, 332, 338, 345, 354, 355, 364, 365, 371, 387, 398, 469, 480, 483, 499, 623, 639, 648, 661, 669, 669, 759, 783, 802, 827, 850, 881], "q = (0, 0, 1/2)": [45, 45, 52, 52, 68, 68, 77, 77, 116, 116, 125, 125, 140, 140, 164, 164, 193, 193, 242, 242, 256, 256, 263, 263, 274, 274, 288, 288, 316, 316, 347, 347, 374, 374, 386, 386, 432, 432, 470, 470, 497, 497, 626, 626, 657, 657, 666, 666, 764, 764, 816, 816, 860, 860], "q = (1/2, 1/2, 1/2)": [45, 45, 63, 63, 65, 65, 90, 90, 109, 109, 136, 136, 149, 149, 159, 159, 179, 179, 220, 220, 243, 243, 257, 257, 295, 295, 302, 302, 336, 336, 337, 337, 373, 373, 375, 375, 392, 392, 481, 481, 490, 490, 632, 632, 654, 654, 668, 668, 767, 767, 802, 802, 877, 877], "q = (1/2, 1/2, 0)": [45, 45, 50, 50, 87, 87, 96, 96, 104, 104, 123, 123, 152, 152, 171, 171, 185, 185, 211, 211, 237, 237, 262, 262, 288, 288, 299, 299, 334, 334, 347, 347, 363, 363, 384, 384, 391, 391, 475, 475, 498, 498, 636, 636, 645, 645, 670, 670, 772, 772, 798, 798, 874, 874], "q = (1/2, 0, 1/2)": [47, 47, 62, 62, 73, 73, 93, 93, 116, 116, 126, 126, 144, 144, 168, 168, 186, 186, 228, 228, 240, 240, 245, 245, 295, 295, 306, 306, 338, 338, 352, 352, 358, 358, 375, 375, 409, 409, 467, 467, 490, 490, 629, 629, 649, 649, 675, 675, 773, 773, 800, 800, 876, 876]}, "dispersion_cm-1": {"(ζ, 0, 0)": {"ζ = 0": [0, 0, 0, 34, 44, 72, 77, 85, 95, 104, 124, 135, 140, 148, 170, 201, 206, 210, 222, 244, 248, 254, 259, 267, 272, 275, 307, 312, 320, 321, 335, 345, 364, 373, 381, 399, 404, 456, 456, 473, 482, 527, 613, 649, 654, 658, 673, 673, 756, 791, 801, 850, 857, 861], "ζ = 1/4*": [38, 46, 55, 62, 63, 80, 84, 84, 105, 120, 123, 124, 131, 145, 154, 177, 196, 218, 231, 232, 237, 245, 258, 270, 272, 292, 307, 308, 324, 327, 339, 347, 362, 365, 374, 376, 405, 422, 467, 476, 491, 507, 617, 644, 652, 657, 664, 672, 759, 788, 804, 837, 853, 874], "ζ = 1/2": [36, 44, 45, 58, 86, 91, 96, 97, 105, 108, 118, 124, 132, 158, 160, 164, 180, 207, 211, 231, 235, 243, 249, 270, 277, 296, 307, 308, 332, 338, 345, 354, 355, 364, 365, 371, 387, 398, 469, 480, 483, 499, 623, 639, 648, 661, 669, 669, 759, 783, 802, 827, 850, 881]}, "(0, ζ, 0)": {"ζ = 0": [0, 0, 0, 43, 44, 67, 77, 91, 95, 104, 126, 135, 140, 148, 170, 191, 205, 206, 218, 244, 249, 254, 263, 266, 275, 276, 291, 309, 312, 322, 335, 364, 367, 374, 381, 383, 399, 423, 456, 482, 489, 508, 638, 649, 654, 655, 673, 683, 785, 798, 801, 815, 857, 861], "ζ = 1/4*": [21, 34, 37, 45, 50, 63, 79, 84, 96, 112, 128, 132, 135, 139, 177, 191, 197, 202, 225, 248, 251, 254, 263, 265, 274, 276, 292, 305, 312, 320, 336, 356, 369, 375, 386, 387, 400, 413, 464, 477, 493, 504, 638, 644, 656, 659, 672, 681, 786, 794, 805, 814, 858, 861], "ζ = 1/2": [35, 35, 54, 54, 66, 66, 75, 75, 103, 103, 130, 130, 134, 134, 187, 187, 193, 193, 240, 240, 256, 256, 263, 263, 274, 274, 296, 296, 316, 316, 344, 344, 372, 372, 393, 393, 401, 401, 473, 473, 498, 498, 640, 640, 659, 659, 676, 676, 789, 789, 810, 810, 859, 859]}, "(0, 0, ζ)": {"ζ = 0": [0, 0, 0, 34, 44, 77, 85, 86, 95, 104, 124, 135, 140, 148, 173, 192, 201, 206, 220, 244, 248, 254, 259, 266, 267, 275, 282, 312, 317, 321, 335, 345, 364, 381, 381, 399, 404, 456, 462, 473, 482, 514, 613, 649, 654, 658, 666, 673, 741, 791, 801, 829, 857, 861], "ζ = 1/4*": [24, 34, 36, 46, 52, 77, 79, 83, 105, 109, 126, 133, 134, 149, 163, 186, 194, 197, 236, 238, 254, 256, 265, 265, 268, 272, 280, 305, 317, 318, 339, 347, 367, 379, 382, 393, 417, 446, 468, 469, 489, 508, 616, 641, 654, 661, 662, 670, 748, 780, 808, 825, 858, 862], "ζ = 1/2": [45, 45, 52, 52, 68, 68, 77, 77, 116, 116, 125, 125, 140, 140, 164, 164, 193, 193, 242, 242, 256, 256, 263, 263, 274, 274, 288, 288, 316, 316, 347, 347, 374, 374, 386, 386, 432, 432, 470, 470, 497, 497, 626, 626, 657, 657, 666, 666, 764, 764, 816, 816, 860, 860]}}, "density_of_states": {"bin_width_cm-1": 50, "percent_of_modes": [5, 10, 10, 7, 8, 9, 9, 10, 2, 6, 1, 0, 5, 6, 0, 4, 3, 4]}, "mean_frequency_cm-1": 352, "mean_frequency_by_element_cm-1": {"Ti": 299, "Te": 178, "O": 419}, "debye_temperature_of_the_mean_frequency_K": 675, "widest_gap_cm-1": 69, "branch_groups": [{"branches": 42, "range_cm-1": [0, 544], "kinetic_energy_percent": {"O": 60, "Te": 26, "Ti": 14}}, {"branches": 6, "range_cm-1": [613, 684], "kinetic_energy_percent": {"O": 89}}, {"branches": 6, "range_cm-1": [733, 886], "kinetic_energy_percent": {"O": 94}}], "zero_point_energy_meV_per_atom": 65.5, "vibrational_free_energy_meV_per_atom": {"50 K": 65, "100 K": 62, "200 K": 50, "298 K": 31, "600 K": -66, "1000 K": -248}, "vibrational_entropy_J_per_K_mol_atoms": {"50 K": 2.8, "100 K": 7.3, "200 K": 15.8, "298 K": 22.7, "600 K": 37.6, "1000 K": 49.7}, "isochoric_heat_capacity_J_per_K_mol_atoms": {"50 K": 4.3, "100 K": 9.0, "200 K": 15.5, "298 K": 19.1, "600 K": 23.0, "1000 K": 24.2}, "isochoric_specific_heat_at_298_K_J_per_g_K": 0.43, "mean_on_site_force_constant_N_per_m": {"Ti": 307, "Te": 483, "O": 220}, "rms_displacement_along_one_axis_at_298_K_Å": null, "rms_displacement_along_one_axis_at_0_K_Å": null, "rms_displacement_by_axis_at_298_K_Å": null}, "ground_state": {"method": "r²SCAN", "program": "dft", "energy_above_hull_meV_per_atom": 25, "magnetic_order": "none"}, "notes_on_the_results": {"notes": ["No mode is imaginary at the wavevectors that were calculated. Between them the interpolation dips to 21i cm⁻¹ in a few modes, which is probably its own error. Calculated directly at q = (1/4, 0, −1/2), where it gave 18i, the lowest mode is 37 cm⁻¹.", "The zone's boundary is listed only where a wave doubles the cell. The softest mode there has 65% of its kinetic energy on Te, 20% on O and 16% on Ti. Ti moves furthest.", "The displacements are unsettled and may be far off, and the sums at 50 to 200 K are less sure than the rest, since they rest on the longest waves, which the interpolation makes too soft."]}, "run_times": {"this_property": ["r²SCAN single point, 32 runs (18 atoms): from 13 s to 62 s (both of those: 48 k-points) on 4 vCPUs (AMD EPYC), summing to 21 min.", "r²SCAN single point, 115 runs: from 17 s (36 atoms, 24 k-points) to 2.3 min (72 atoms, 18 k-points) on 16 vCPUs, summing to 85 min.", "r²SCAN DFPT permittivity and Born charges with their ground state (18 atoms, 40 k-points, 192-point k-mesh for the field's response in a reduced basis): 6.1 min on 16 vCPUs (AMD EPYC).", "phonopy, phonon spectrum and thermal properties from given force constants (18 atoms): 5 s on 4 vCPUs (AMD EPYC).", "phonopy, phonon density of states from given force constants (18 atoms): 2 s on 4 vCPUs (AMD EPYC).", "phonopy, phonon dispersion from given force constants (18 atoms): 2 s on 4 vCPUs (AMD EPYC).", "Together these used 26 vCPU-hours."]}}